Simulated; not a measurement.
{"formula": "Ba2RhOF6", "space_group": "Cc", "property": "phonon spectrum", "method": {"name": "harmonic phonons by finite displacements in r²SCAN", "program": "The DFT code for the forces and phonopy 4.13 for the interpolation, with our own scripts for the force constants and sums", "known_error": "In our tests of r²SCAN on magnetic insulators, mostly with a U, the highest optical frequency at Γ, without any longitudinal shift, was typically 1% from the measured one and at worst 35% (17 crystals), and the entropy, which lacks the spins' part, up to 22% too low (4)."}, "notes": ["The force constants are from frozen waves at 6 distinct wavevectors, on a superlattice that is at least 14 Å across.", "The sums over the modes are given whether or not the crystal survives to each temperature, and leave out anharmonicity, thermal expansion and the spins' part.", "An instability between the calculated wavevectors could be missed, as could a weak one to a uniform strain.", "The Debye temperature is that of a Debye spectrum with the same mean frequency, and can lie far from the usual one, which rests on the sound waves.", "The dispersion's lines are in the reciprocal axes of the conventional cell, and run from Γ up to the wave that doubles the primitive cell. A point with * is interpolated, which is least sure for the lowest branches, and can make a real mode imaginary. Without the LO–TO splitting, its longitudinal modes may be too low at ζ = 0, and any interpolated point is less sure.", "Wavevectors q are in the reciprocal axes of the conventional cell.", "The remaining notes are on the crystal's structure and ground state.", "r²SCAN can choose the wrong magnetic order, or give one to a crystal that really has none."], "caution": "Some of these results are doubtful; see the notes after them.", "structure": {"cell": {"a": 11.445, "b": 9.377, "c": 7.035, "beta": 125.48}, "sites": [["Ba", "4a", 0, 0.1208, 0], ["Ba", "4a", 0.2022, 0.3291, 0.6559], ["Rh", "4a", 0.3762, 0.003, 0.5402], ["O", "4a", 0.368, 0.0738, 0.783], ["F", "4a", 0.0026, 0.1479, 0.3754], ["F", "4a", 0.0635, 0.4082, 0.1753], ["F", "4a", 0.1863, 0.089, 0.8893], ["F", "4a", 0.2796, 0.185, 0.3779], ["F", "4a", 0.318, 0.4619, 0.0504], ["F", "4a", 0.4762, 0.1721, 0.2089]], "relaxed_in": "r²SCAN", "starting_structure": "a guess, made by putting other elements into another crystal's structure, and relaxing or resizing it with learned potentials"}, "values": {"has_imaginary_modes": false, "highest_frequency_cm-1": 687, "optical_frequencies_at_gamma_cm-1": [62, 75, 78, 86, 95, 95, 99, 105, 107, 109, 113, 123, 126, 132, 134, 140, 143, 152, 159, 163, 166, 184, 186, 194, 200, 206, 206, 210, 212, 222, 227, 229, 245, 249, 253, 262, 266, 270, 287, 292, 309, 325, 326, 348, 383, 432, 468, 470, 493, 503, 513, 520, 527, 539, 545, 681, 687], "frequencies_at_zone_boundary_cm-1": {"q = (1/2, 1/2, 0)": [41, 53, 54, 60, 72, 79, 86, 89, 93, 96, 103, 105, 112, 117, 119, 127, 129, 133, 142, 143, 156, 162, 164, 170, 177, 183, 195, 200, 203, 208, 215, 224, 226, 233, 247, 251, 253, 259, 265, 271, 277, 287, 295, 314, 319, 328, 338, 385, 433, 470, 474, 493, 505, 514, 518, 526, 539, 583, 682, 687], "q = (0, 0, 1/2)": [56, 56, 65, 65, 80, 80, 86, 86, 93, 93, 100, 100, 114, 114, 127, 127, 136, 136, 154, 154, 157, 157, 165, 165, 179, 179, 186, 186, 202, 202, 213, 213, 239, 239, 252, 252, 258, 258, 270, 270, 282, 282, 302, 302, 320, 320, 337, 337, 462, 462, 486, 486, 497, 497, 527, 527, 540, 540, 684, 684], "q = (1/2, 1/2, 1/2)": [56, 59, 67, 71, 74, 75, 77, 82, 89, 95, 102, 111, 113, 115, 122, 126, 128, 142, 152, 153, 157, 162, 164, 169, 171, 180, 192, 193, 199, 208, 213, 214, 225, 235, 244, 252, 257, 262, 268, 270, 274, 284, 303, 305, 316, 326, 335, 346, 461, 464, 484, 489, 492, 498, 524, 526, 537, 544, 684, 685], "q = (1, 0, 1/2)": [59, 59, 63, 63, 75, 75, 78, 78, 91, 91, 108, 108, 114, 114, 125, 125, 136, 136, 149, 149, 159, 159, 166, 166, 184, 184, 194, 194, 204, 204, 213, 213, 223, 223, 246, 246, 256, 256, 265, 265, 280, 280, 304, 304, 323, 323, 344, 344, 461, 461, 486, 486, 496, 496, 527, 527, 539, 539, 684, 684], "q = (1, 0, 0)": [60, 66, 70, 72, 78, 79, 84, 86, 87, 90, 99, 100, 114, 116, 121, 125, 127, 131, 133, 149, 154, 156, 160, 180, 187, 188, 194, 200, 202, 208, 217, 219, 233, 237, 245, 248, 252, 265, 265, 272, 276, 281, 293, 305, 311, 332, 333, 387, 434, 468, 479, 490, 510, 511, 520, 522, 560, 569, 682, 687]}, "dispersion_cm-1": {"(ζ, 0, 0)": {"ζ = 0": [0, 0, 0, 62, 75, 78, 87, 95, 95, 99, 105, 107, 109, 113, 123, 126, 132, 134, 140, 143, 152, 159, 163, 166, 184, 186, 194, 200, 206, 206, 210, 212, 222, 227, 229, 245, 249, 253, 262, 266, 270, 287, 292, 309, 325, 326, 348, 383, 432, 468, 470, 493, 503, 513, 520, 527, 539, 545, 681, 687], "ζ = 1/2*": [43, 44, 64, 64, 72, 76, 84, 87, 90, 100, 101, 105, 114, 115, 125, 129, 129, 135, 140, 142, 156, 157, 165, 167, 182, 184, 197, 201, 202, 208, 216, 218, 233, 237, 239, 245, 257, 259, 263, 266, 272, 284, 292, 304, 325, 330, 339, 384, 433, 468, 473, 492, 506, 515, 518, 524, 557, 561, 682, 687], "ζ = 1": [60, 66, 70, 72, 78, 79, 84, 86, 87, 90, 99, 100, 114, 116, 121, 125, 127, 131, 133, 149, 154, 156, 160, 180, 187, 188, 194, 200, 202, 208, 217, 219, 233, 237, 245, 248, 252, 265, 265, 272, 276, 281, 293, 305, 311, 332, 333, 387, 434, 468, 479, 490, 510, 511, 520, 522, 560, 569, 682, 687]}, "(0, ζ, 0)": {"ζ = 0": [0, 0, 0, 62, 75, 78, 87, 95, 95, 99, 105, 107, 109, 113, 123, 126, 132, 134, 140, 143, 152, 159, 163, 166, 184, 186, 194, 200, 206, 206, 210, 212, 222, 227, 229, 245, 249, 253, 262, 266, 270, 287, 292, 309, 325, 326, 348, 383, 432, 468, 470, 493, 503, 513, 520, 527, 539, 545, 681, 687], "ζ = 1/2*": [39, 43, 62, 70, 73, 76, 86, 87, 90, 94, 100, 103, 113, 118, 120, 129, 129, 133, 136, 144, 155, 159, 165, 170, 183, 184, 200, 200, 206, 209, 215, 220, 222, 236, 245, 248, 251, 256, 262, 265, 277, 283, 295, 309, 319, 329, 340, 386, 432, 469, 474, 490, 506, 514, 516, 528, 549, 566, 682, 687], "ζ = 1": [60, 66, 70, 72, 78, 79, 84, 86, 87, 90, 99, 100, 114, 116, 121, 125, 127, 131, 133, 149, 154, 156, 160, 180, 187, 188, 194, 200, 202, 208, 217, 219, 233, 237, 245, 248, 252, 265, 265, 272, 276, 281, 293, 305, 311, 332, 333, 387, 434, 468, 479, 490, 510, 511, 520, 522, 560, 569, 682, 687]}, "(0, 0, ζ)": {"ζ = 0": [0, 0, 0, 62, 75, 78, 87, 95, 95, 99, 105, 107, 109, 113, 123, 126, 132, 134, 140, 143, 152, 159, 163, 166, 184, 186, 194, 200, 206, 206, 210, 212, 222, 227, 229, 245, 249, 253, 262, 266, 270, 287, 292, 309, 325, 326, 348, 383, 432, 468, 470, 493, 503, 513, 520, 527, 539, 545, 681, 687], "ζ = 1/4*": [29, 32, 62, 66, 76, 80, 85, 85, 89, 98, 104, 104, 114, 114, 118, 126, 133, 141, 142, 145, 152, 158, 165, 168, 182, 184, 192, 195, 200, 203, 210, 218, 231, 232, 245, 245, 255, 257, 264, 266, 273, 287, 295, 308, 321, 321, 343, 365, 444, 467, 474, 491, 500, 510, 523, 527, 540, 541, 683, 686], "ζ = 1/2": [56, 56, 65, 65, 80, 80, 86, 86, 93, 93, 100, 100, 114, 114, 127, 127, 136, 136, 154, 154, 157, 157, 165, 165, 179, 179, 186, 186, 202, 202, 213, 213, 239, 239, 252, 252, 258, 258, 270, 270, 282, 282, 302, 302, 320, 320, 337, 337, 462, 462, 486, 486, 497, 497, 527, 527, 540, 540, 684, 684]}}, "density_of_states": {"bin_width_cm-1": 40, "percent_of_modes": [1, 9, 13, 12, 10, 10, 12, 6, 5, 1, 1, 4, 7, 5, 1, 0, 0, 3]}, "mean_frequency_cm-1": 252, "mean_frequency_by_element_cm-1": {"Ba": 101, "Rh": 262, "O": 452, "F": 268}, "debye_temperature_of_the_mean_frequency_K": 484, "widest_gap_cm-1": 98, "branch_groups": [{"branches": 48, "range_cm-1": [0, 387], "kinetic_energy_percent": {"F": 61, "Ba": 25}}, {"branches": 10, "range_cm-1": [432, 583], "kinetic_energy_percent": {"F": 68, "O": 17, "Rh": 15}}, {"branches": 2, "range_cm-1": [681, 687], "kinetic_energy_percent": {"O": 92}}], "zero_point_energy_meV_per_atom": 46.9, "vibrational_free_energy_meV_per_atom": {"50 K": 46, "100 K": 44, "200 K": 29, "298 K": 5, "600 K": -108, "1000 K": -316}, "vibrational_entropy_J_per_K_mol_atoms": {"50 K": 2.7, "100 K": 8.6, "200 K": 19.4, "298 K": 27.4, "600 K": 43.4, "1000 K": 55.8}, "isochoric_heat_capacity_J_per_K_mol_atoms": {"50 K": 5.4, "100 K": 12.0, "200 K": 18.7, "298 K": 21.5, "600 K": 23.9, "1000 K": 24.6}, "isochoric_specific_heat_at_298_K_J_per_g_K": 0.423, "mean_on_site_force_constant_N_per_m": {"Ba": 99, "Rh": 621, "O": 227, "F": 100}, "rms_displacement_along_one_axis_at_298_K_Å": {"Ba": 0.095, "Rh": 0.081, "O": 0.104, "F": 0.119}, "rms_displacement_along_one_axis_at_0_K_Å": {"Ba": 0.038, "Rh": 0.034, "O": 0.058, "F": 0.066}, "rms_displacement_by_axis_at_298_K_Å": {"Ba": {"a": 0.095, "b": 0.097, "c": 0.087}, "Rh": {"a": 0.081, "b": 0.084, "c": 0.066}, "O": {"a": 0.113, "b": 0.099, "c": 0.071}, "F": {"a": 0.119, "b": 0.12, "c": 0.115}}}, "ground_state": {"method": "r²SCAN", "program": "dft", "energy_above_hull_meV_per_atom": 3, "magnetic_order": "antiferromagnetic"}, "notes_on_the_results": {"notes": ["No Born charges could be had, so the LO–TO splitting is left out near Γ, and the top of each band of modes may be too low. So may the highest frequency, and any gap between the bands may be too wide or not be real.", "The zone's boundary is listed only where a wave doubles the cell. The softest mode there has 45% of its kinetic energy on Ba, 29% on Rh and 22% on F. F moves furthest.", "The forces are those of its calculated antiferromagnetic order at 0 K.", "The remaining notes are on the crystal's structure and ground state.", "In r²SCAN, a gap as narrow as this crystal's is often half the real one, or less."]}, "run_times": {"this_property": ["r²SCAN single point, 271 runs (spin-polarised): from 51 s (20 atoms, 192 k-points) to 7.2 min (40 atoms, 96 k-points) on 16 vCPUs, summing to 14 h.", "PBEsol single point (20 atoms, 32 k-points, spin-polarised): 21 s on 4 vCPUs (AMD EPYC).", "PBEsol single point, 2 runs (20 atoms, spin-polarised): 67 s (144 k-points) and 1.7 min (320 k-points) on 16 vCPUs (Intel Xeon).", "PBEsol relaxation (20 atoms, 60 k-points, spin-polarised, 6 steps): 49 s on 16 vCPUs (Intel Xeon).", "PBEsol single point with band energies, 4 runs (20 atoms, 320 k-points, spin-polarised): from 60 s (bands at 85 k-points) to 4.1 min (bands at 402 k-points) on 16 vCPUs, summing to 8.4 min.", "phonopy, phonon spectrum and thermal properties from given force constants (20 atoms): 3 s on 4 vCPUs (AMD EPYC).", "phonopy, phonon density of states from given force constants (20 atoms): 2 s on 4 vCPUs (AMD EPYC).", "phonopy, phonon dispersion from given force constants (20 atoms): 1 s on 4 vCPUs (AMD EPYC).", "Together these used 231 vCPU-hours."]}}